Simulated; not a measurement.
{"formula": "TaPt9Sn2", "space_group": "P4/mmm", "property": "Bader charges", "method": {"name": "r²SCAN, with Bader's analysis of the density", "program": "our DFT code", "known_error": "In our tests on over 100 crystals, our DFT code's and VASP's mean charges of an element differed by 0.01 e in the median, and by about 0.3 e at most, in perchlorates, where our DFT code's match a calculation with all the electrons."}, "notes": ["Sites are numbered by element in the order of the structure's list, and are given only where an element's atoms differ by 0.05 e or more.", "A Bader charge is not an oxidation state: in a salt it's usually smaller, and in an alloy it also counts how the atoms share the space.", "Our own script averages the atoms' charges, and gives any maximum of the density on a bond between two like atoms of a non-metal or metalloid to those atoms.", "Electrons between the atoms, as in an electride, count as an atom's unless the density has a maximum there.", "The values leave out spin–orbit coupling."], "structure": {"cell": {"a": 4, "c": 12.095}, "sites": [["Ta", "1a", 0, 0, 0], ["Pt", "1c", 0.5, 0.5, 0], ["Pt", "2e", 0, 0.5, 0.5], ["Pt", "2h", 0.5, 0.5, 0.3285], ["Pt", "4i", 0, 0.5, 0.1572], ["Sn", "2g", 0, 0, 0.3354]], "relaxed_in": "r²SCAN", "starting_structure": "a guess, made by putting other elements into a known structure and scaling its cell"}, "values": {"mean_charges_e": {"Ta": 1.9, "Pt": -0.47, "Sn": 1.17}, "charges_of_unlike_sites_e": {"Pt1": -0.49, "Pt2": -0.43, "Pt3": -0.47, "Pt4": -0.49}, "mean_basin_volumes_Å3": {"Ta": 11.5, "Pt": 17.1, "Sn": 14.0}}, "ground_state": {"method": "r²SCAN", "program": "our DFT code", "energy_above_hull_meV_per_atom": 14, "magnetic_order": "none"}, "run_times": {"this_property": ["Our DFT code, r²SCAN single point with Bader charges (12 atoms, 432 k-points): 33 s on 4 vCPUs (Intel Xeon)."]}}